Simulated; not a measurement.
{"material": "P2₁/c SrBiO₃(10-1) on F-43m CdSe(110)", "family": "junctions of semiconductors and insulators", "design": {"substrate": "CdSe F-43m", "film": "SrBiO3", "fit": 1}, "method": "One abrupt interface between two stoichiometric slabs in vacuum, at 0 K, with the film strained to the substrate. Indices are on the axes of each space group's standard setting. Each crystal was relaxed beforehand in r²SCAN+rVV10 in VASP. The learned potential PET-MAD ranked its faces and endings, and with D3 chose the arrangement, and but for magnetic metals and some other magnets set the film's thinning and inner displacements and each slab's far face, which DFT holds as they are. r²SCAN+rVV10 in our DFT code (PAW, 480 eV, dipole correction) relaxed up to 6 Å on each side of the interface, and the same atoms of each slab alone, for up to three pairs of endings. The values are those of the pair with the highest work of separation less the cost of its two cuts, which is the potential's less what the bare slabs gain in DFT. Band edges are those of the unstrained bulk crystals in HSE06, plus any spin–orbit shift from r²SCAN in VASP, lined up by the atoms' potentials in each slab's middle, and followed to the interface along any field there.", "check_against_measurements": {"summary": "The valence offsets were compared with published measurements on 103 pairs, whatever face was measured, and the conduction offsets on 40, many of them derived from measured gaps. They were 0.91 and 0.93 eV off (root mean square). Half of the valence offsets were within 0.38 eV, but 19 missed by over 1 eV, and the worst by 3.9 eV. Sorted afterwards, those with a face that is said to be made neutral by a partly filled plane, or with a warning of a field, did no better than predicting no change, and those with a gap of over 6 eV were about 1.2 eV off. The work and the dipole are unchecked. About a fifth of the library was added after this comparison: most of its magnets, ordered alloys and semimetals, every crystal of over 24 atoms, and those with Pr, Nd or a noble gas.", "properties": {"valence offset": {"bar": "missed, with a mean error in a change of 0.92 eV, against a bar of 0.35 and 1.76 for predicting no change", "least_change_taken_as_resolved": "0.95 eV"}, "conduction offset": {"bar": "missed, with a mean error in a change of 0.70 eV, against a bar of 0.35 and 1.42 for predicting no change", "least_change_taken_as_resolved": "0.95 eV"}}}, "known_limit": "Our DFT code often warns that a k-mesh, which is shifted off Γ, lacks the crystal's symmetry. For 107 bulk crystals with that warning, the HSE06 gaps were within 0.1 eV of VASP's. Its effect on the slabs is untested.", "warnings": ["Spin–orbit coupling may close or invert SrBiO₃'s gap, which these edges don't allow for, so they may be out by a few tenths of an eV.", "Nothing tests how far the two crystals would react in time, or whether this interface could be grown. Other faces, endings or oxygen contents can give very different values."], "caution": "Some of these results are doubtful; see the notes after them.", "substrate": {"formula": "CdSe", "space_group": "F-43m", "lattice_lengths_A": [6.111, 6.111, 6.111], "face": "(110)", "cells_in_the_ending": 1, "outer_planes_before_relaxing": "CdSe, CdSe at 2.2 Å", "on_the_relaxed_bare_face": "each element's outermost atom lies at a depth of 0.0 Å for Se and 0.7 Å for Cd", "hse06_gap_eV": 1.39, "r2scan_rvv10_gap_without_spin_orbit_coupling_eV": 1.01, "spin_orbit_coupling_included": true, "bare_ionisation_energy_eV": 6.18, "bare_electron_affinity_eV": 4.79}, "film": {"formula": "SrBiO3", "space_group": "P2_1/c", "lattice_lengths_A": [5.937, 6.121, 10.35], "face": "(10-1)", "cells_in_the_ending": 1, "outer_planes_before_relaxing": "O₂, O at 0.6 Å, Sr₂Bi₂ at 1.3 Å, O at 1.9 Å", "on_the_relaxed_bare_face": "each element's outermost atom lies at a depth of 0.0 Å for O, 0.6 Å for Sr and 0.7 Å for Bi", "note": "The lattice lengths are the unstrained crystal's, and the bare levels the strained film's.", "hse06_gap_eV": 1.09, "r2scan_rvv10_gap_without_spin_orbit_coupling_eV": 0.68, "spin_orbit_coupling_included": true, "bare_ionisation_energy_eV": 4.82, "bare_electron_affinity_eV": 3.73}, "fit": "1 cell of SrBiO₃(10-1) on 2 of CdSe(110), with [010] along [001], in 52.8 Å² and 124 atoms; the film is strained by +1.9% and −0.2% in the plane and −0.7% along its normal", "values": {"valence_offset_eV": 0.86, "conduction_offset_eV": 0.56, "work_of_separation_J_per_m2": 0.98, "shortest_distance_across_A": 1.79, "interface_dipole_eV": -0.5, "alignment": "staggered (type II), with the lower conduction edge in CdSe and the higher valence edge in SrBiO₃"}, "standard_errors": {"valence_offset_eV": 0.2, "conduction_offset_eV": 0.2, "interface_dipole_eV": 0.2}, "definitions": {"valence_offset_eV": "The film's valence edge less the substrate's.", "conduction_offset_eV": "The film's conduction edge less the substrate's.", "work_of_separation_J_per_m2": "The energy to part the interface into two relaxed slabs, with the film still strained.", "shortest_distance_across_A": "The shortest distance between an atom of the substrate and one of the film.", "interface_dipole_eV": "How far joining raises the film's levels against the substrate's, from where a common vacuum level puts them.", "standard_errors": "Rough allowances for tied endings, a field in a slab, charge in r²SCAN's bands or a semimetal's gap on the k-mesh. They aren't statistical, and leave out the method's own error."}, "search": ["the learned potential PET-MAD, with D3's dispersion, relaxed 32 placings of 2 pairs of endings, and has a work of separation of 1.01 J/m² for this one", "CdSe ends, before relaxing and in one cell of its face, in CdSe, CdSe at 2.2 Å", "SrBiO₃ ends, before relaxing and in one cell of its face, in O₂, O at 0.6 Å, Sr₂Bi₂ at 1.3 Å, O at 1.9 Å"], "other_endings": ["in the same DFT with SrBiO₃ ending in O, O at 0.6 Å, O at 1.2 Å, Sr₂Bi₂ at 1.9 Å (the cut goes through a plane of O₂, and leaves it partly filled, with O), which ranks 0.22 J/m² behind: valence offset −0.52 eV, conduction offset −0.82 eV, dipole −1.57 eV and work of separation 0.74 J/m², with a bare ionisation energy of 5.13 eV for SrBiO₃ and O–Se nearest across (its joined cell's furthest atom, of Cd, moved 1.19 Å)"], "bonding": "shortest distance across 1.79 Å (O–Se, the film's atom first); contacts within 1.17 times their covalent radii and 0.7 Å of both atoms' shortest: O–Se 1.9 per nm² at 1.79 Å, O–Cd 3.8 per nm² at 2.12–2.15 Å, Sr–Se 1.9 per nm² at 3.21 Å", "structure": {"cell_A": [[0.0, 6.111, 0.0], [-8.642, 0.0, 0.0], [0.0, 0.0, 60.48]], "symbols": "Cd Se Cd Se Cd Se Cd Se Cd Se Cd Se Cd Se Cd Se Cd Se Cd Se Cd Se Cd Se Cd Se Cd Se Cd Se Cd Se Cd Se Cd Se Cd Se Cd Se Cd Se Cd Se O O O Sr Bi Bi Sr O O O O O O Sr Bi Bi Sr O O O O O O Sr Bi Bi Sr O O O O O O Sr Bi Bi Sr O O O O O O Sr Bi Bi Sr O O O O O O Sr Bi Bi Sr O O O O O O Sr Bi Bi Sr O O O O O O Sr Bi Bi Sr O O O", "substrate_atoms": 44, "positions_from_the_learned_potential_A": [[-4.32, 0.48, 7.94], [-2.15, 1.69, 7.21], [-2.16, 3.07, 9.44], [-4.32, 4.6, 9.61], [-4.32, 0.04, 11.76], [-2.16, 1.57, 11.67], [-2.16, 3.06, 13.87], [-4.32, 4.58, 13.87], [-4.32, 0.0, 16.03], [-2.16, 1.53, 16.03], [-2.16, 3.06, 18.19], [-4.32, 4.58, 18.19], [-4.32, 0.0, 20.35], [-2.16, 1.53, 20.35], [-2.16, 3.06, 22.51], [-4.32, 4.58, 22.51], [-4.34, 0.02, 24.64], [-2.15, 1.5, 24.64], [-2.16, 3.0, 26.79], [-4.3, 4.57, 26.79], [-4.09, 6.02, 28.91], [-2.18, 1.72, 29.06], [-8.64, 0.48, 7.94], [-6.48, 1.69, 7.21], [-6.48, 3.07, 9.44], [-8.64, 4.6, 9.61], [-8.64, 0.04, 11.76], [-6.48, 1.57, 11.67], [-6.48, 3.06, 13.87], [0.0, 4.58, 13.87], [0.0, 0.0, 16.03], [-6.48, 1.53, 16.03], [-6.48, 3.06, 18.19], [0.0, 4.58, 18.19], [0.0, 0.0, 20.35], [-6.48, 1.53, 20.35], [-6.48, 3.06, 22.51], [0.0, 4.58, 22.51], [-8.61, 0.01, 24.65], [-6.48, 1.56, 24.72], [-6.48, 3.11, 26.88], [-0.02, 4.57, 26.79], [-0.17, 6.1, 28.89], [-6.43, 1.38, 28.93], [-0.08, 2.21, 53.27], [-4.25, 2.02, 53.14], [-6.4, 5.93, 52.87], [-2.16, 3.27, 52.44], [-4.37, 0.16, 52.3], [-8.61, 0.3, 52.56], [-6.5, 3.25, 52.72], [-2.27, 5.89, 52.2], [-4.57, 4.3, 51.41], [-8.16, 4.14, 51.1], [-4.61, 0.86, 50.39], [-8.32, 1.01, 50.55], [-2.04, 2.68, 50.07], [-6.56, 5.64, 49.56], [-8.62, 2.92, 49.52], [-4.33, 2.93, 49.49], [-2.14, 0.15, 49.46], [-6.57, 3.11, 48.91], [-0.47, 4.68, 48.41], [-3.84, 4.82, 48.27], [-0.39, 1.78, 47.78], [-3.8, 1.62, 47.66], [-6.33, 0.14, 47.15], [-2.11, 3.24, 46.64], [-4.29, 5.98, 46.55], [-8.61, 5.98, 46.55], [-6.46, 2.61, 46.47], [-2.24, 5.73, 45.96], [-4.77, 4.24, 45.45], [-8.19, 4.07, 45.33], [-4.73, 1.04, 44.84], [-8.1, 1.18, 44.7], [-2.01, 2.69, 44.19], [-6.44, 5.67, 43.69], [-8.61, 2.93, 43.61], [-4.28, 2.93, 43.61], [-2.13, 0.18, 43.53], [-6.56, 3.18, 43.01], [-0.47, 4.68, 42.51], [-3.84, 4.82, 42.37], [-0.39, 1.78, 41.88], [-3.8, 1.62, 41.76], [-6.33, 0.14, 41.25], [-2.11, 3.24, 40.74], [-4.29, 5.98, 40.66], [-8.61, 5.98, 40.66], [-6.46, 2.61, 40.57], [-2.24, 5.73, 40.06], [-4.77, 4.24, 39.56], [-8.19, 4.07, 39.44], [-4.73, 1.04, 38.94], [-8.1, 1.18, 38.8], [-2.01, 2.69, 38.3], [-6.44, 5.67, 37.79], [-8.61, 2.93, 37.71], [-4.28, 2.93, 37.71], [-2.13, 0.18, 37.63], [-6.56, 3.18, 37.12], [-0.47, 4.68, 36.62], [-3.84, 4.82, 36.47], [-0.39, 1.78, 35.98], [-3.73, 1.63, 35.94], [-6.29, 0.12, 35.34], [-2.12, 3.3, 34.95], [-4.25, 6.06, 34.78], [-8.52, 6.07, 34.72], [-6.44, 2.71, 34.65], [-2.2, 5.81, 34.26], [-4.69, 4.24, 33.62], [-7.81, 4.26, 33.26], [-4.66, 1.22, 33.18], [-8.14, 1.36, 33.09], [-2.06, 3.05, 32.47], [-6.45, 6.09, 31.92], [-0.01, 3.23, 31.63], [-4.09, 3.29, 31.78], [-2.06, 0.34, 31.93], [-6.38, 2.16, 30.55], [-0.14, 5.3, 30.86], [-4.05, 5.27, 30.93]], "relaxed_positions_A": [[-4.32, 0.48, 7.94], [-2.15, 1.69, 7.21], [-2.16, 3.07, 9.44], [-4.32, 4.6, 9.61], [-4.32, 0.04, 11.76], [-2.16, 1.57, 11.67], [-2.16, 3.06, 13.87], [-4.32, 4.58, 13.87], [-4.32, 0.0, 16.03], [-2.16, 1.53, 16.03], [-2.16, 3.06, 18.19], [-4.32, 4.58, 18.19], [-4.32, 0.0, 20.35], [-2.16, 1.53, 20.35], [-2.16, 3.06, 22.51], [-4.32, 4.58, 22.51], [-4.34, 0.02, 24.65], [-2.15, 1.5, 24.64], [-2.16, 2.99, 26.79], [-4.3, 4.56, 26.78], [-4.1, 6.03, 28.93], [-2.19, 1.73, 29.06], [-8.64, 0.48, 7.94], [-6.48, 1.69, 7.21], [-6.48, 3.07, 9.44], [-8.64, 4.6, 9.61], [-8.64, 0.04, 11.76], [-6.48, 1.57, 11.67], [-6.48, 3.06, 13.87], [0.0, 4.58, 13.87], [0.0, 0.0, 16.03], [-6.48, 1.53, 16.03], [-6.48, 3.06, 18.19], [0.0, 4.58, 18.19], [0.0, 0.0, 20.35], [-6.48, 1.53, 20.35], [-6.48, 3.06, 22.51], [0.0, 4.58, 22.51], [-8.62, 0.0, 24.65], [-6.48, 1.55, 24.71], [-6.48, 3.1, 26.87], [-0.02, 4.57, 26.79], [-0.19, 6.1, 28.9], [-6.44, 1.38, 28.93], [-0.08, 2.21, 53.28], [-4.25, 2.02, 53.15], [-6.4, 5.93, 52.88], [-2.17, 3.27, 52.45], [-4.38, 0.16, 52.31], [-8.61, 0.3, 52.57], [-6.51, 3.26, 52.73], [-2.27, 5.89, 52.21], [-4.57, 4.3, 51.42], [-8.16, 4.14, 51.11], [-4.62, 0.86, 50.41], [-8.32, 1.01, 50.56], [-2.05, 2.68, 50.08], [-6.56, 5.65, 49.58], [-8.63, 2.93, 49.53], [-4.33, 2.93, 49.5], [-2.14, 0.16, 49.48], [-6.57, 3.11, 48.92], [-0.48, 4.68, 48.42], [-3.84, 4.82, 48.28], [-0.39, 1.78, 47.79], [-3.81, 1.62, 47.67], [-6.33, 0.14, 47.16], [-2.11, 3.24, 46.65], [-4.29, 5.99, 46.57], [-8.61, 5.99, 46.57], [-6.46, 2.62, 46.48], [-2.24, 5.73, 45.97], [-4.77, 4.24, 45.47], [-8.19, 4.08, 45.35], [-4.73, 1.04, 44.85], [-8.1, 1.18, 44.71], [-2.01, 2.69, 44.21], [-6.44, 5.68, 43.7], [-8.61, 2.93, 43.62], [-4.29, 2.93, 43.62], [-2.13, 0.19, 43.54], [-6.56, 3.18, 43.03], [-0.48, 4.68, 42.52], [-3.84, 4.82, 42.38], [-0.39, 1.78, 41.89], [-3.81, 1.62, 41.77], [-6.33, 0.14, 41.27], [-2.11, 3.24, 40.75], [-4.29, 5.99, 40.67], [-8.61, 5.99, 40.67], [-6.46, 2.62, 40.58], [-2.24, 5.73, 40.07], [-4.77, 4.24, 39.57], [-8.19, 4.08, 39.45], [-4.73, 1.04, 38.95], [-8.1, 1.18, 38.82], [-2.01, 2.69, 38.31], [-6.44, 5.68, 37.8], [-8.61, 2.93, 37.72], [-4.29, 2.93, 37.72], [-2.13, 0.19, 37.64], [-6.56, 3.18, 37.13], [-0.48, 4.68, 36.63], [-3.84, 4.82, 36.48], [-0.39, 1.78, 35.99], [-3.71, 1.64, 35.96], [-6.3, 0.14, 35.36], [-2.12, 3.31, 34.95], [-4.25, 6.07, 34.79], [-8.52, 6.08, 34.74], [-6.44, 2.73, 34.65], [-2.2, 5.8, 34.26], [-4.69, 4.25, 33.62], [-7.79, 4.26, 33.25], [-4.65, 1.24, 33.18], [-8.15, 1.37, 33.1], [-2.06, 3.07, 32.46], [-6.45, 6.09, 31.94], [0.0, 3.23, 31.64], [-4.1, 3.29, 31.79], [-2.06, 0.34, 31.95], [-6.37, 2.16, 30.54], [-0.14, 5.31, 30.87], [-4.05, 5.27, 30.94]], "largest_force_eV_per_A": 0.068}, "notes_on_the_results": {"warnings": ["In r²SCAN's narrower gaps the two crystals' bands overlap, so charge that passes between them may make the offsets too small.", "The joined cell has rearranged, moving an atom of O in SrBiO₃ by 1.2 Å, and another search could end elsewhere.", "The crystals have begun to react or mix, and the values include that. These atoms have lost at least half of their shortest bonds to their own crystal, and are bonded to the other: 1 O of SrBiO₃ (from Bi to Se)."]}, "run_times": ["structure search with the learned potential PET-MAD and D3 (124 atoms): 412 s on 16 vCPUs (AMD EPYC).", "r²SCAN+rVV10 potentials and edges of a bulk crystal in our DFT code, 2 runs (2 to 20 atoms): 6 to 9 s each on 16 vCPUs (AMD EPYC, Intel Xeon).", "HSE06 band edges of a bulk crystal in our DFT code (2 atoms): 11 s on 16 vCPUs (Intel Xeon).", "HSE06 band edges of a bulk crystal in our DFT code (20 atoms): 9 s on 60 vCPUs (AMD EPYC).", "r²SCAN+rVV10 relaxation of a slab in our DFT code, 5 runs (44 to 124 atoms): 42 to 475 s each on 16 vCPUs (AMD EPYC, Intel Xeon).", "r²SCAN+rVV10 single point of a slab in our DFT code, 5 runs (44 to 124 atoms): 46 to 500 s each on 16 vCPUs (AMD EPYC, Intel Xeon)."]}